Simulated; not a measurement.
{"material": "amorphous Sr₅₈Si₃₇Ta₅ oxynitride with 34% N", "family": "silicate, aluminate and oxynitride glasses", "design": {"Al": 0, "Mg": 0, "Sr": 58, "La": 0, "Y": 0, "Sc": 0, "Ta": 5, "Ti": 0, "nitrogen": 34}, "nominal_atomic_percent": {"Sr": 25.95, "Si": 16.55, "Ta": 2.24, "O": 36.47, "N": 18.79}, "method": "One small cell of this glass, which a learned potential quenched from the melt. r²SCAN in the DFT code relaxed the atoms without spin, in a cell whose volume the potential had set, and HSE06 was run on the result. A gap lies between a cell's highest filled and lowest empty levels at Γ, so tail and defect states count. The formation energy is from the elements' crystals and O₂ and N₂ molecules, with no correction. The quench is many orders of magnitude faster than any real melt's, and the glass has no hydrogen or pores, so a deposited film may be denser or lighter. This composition may crystallise, unmix or lose nitrogen when it is really melted.", "check_against_measurements": "None of these values has been checked against measurements.", "atoms_in_the_cell": {"N": 16, "O": 30, "Si": 14, "Sr": 21, "Ta": 2}, "shows_crystalline_order": false, "formation_energy_ev_per_atom": -2.447, "r2scan_gap_ev": 2.347, "hse06_gap_ev": 3.131, "relaxation": {"converged": true, "steps": 11, "energy_change_ev": -0.227, "largest_force_left_ev_per_angstrom": 0.047}, "structure_from_the_learned_potential": {"cubic_cell_side_angstrom": 10.957, "positions_angstrom": {"N": [[4.335, 10.594, 0.527], [6.405, 9.712, 7.483], [10.521, 7.794, 8.989], [5.92, 2.226, 0.812], [9.116, 10.115, 8.187], [9.326, 7.232, 4.846], [8.423, 4.439, 5.301], [6.696, 6.115, 4.436], [4.012, 5.925, 3.818], [5.88, 4.939, 1.854], [6.177, 4.833, 7.147], [6.028, 4.316, 9.925], [5.222, 10.31, 3.34], [7.792, 9.438, 4.072], [7.008, 10.651, 1.503], [1.491, 4.268, 4.499]], "O": [[1.634, 10.181, 1.555], [3.586, 1.223, 7.24], [0.945, 5.674, 8.121], [9.602, 8.465, 2.283], [8.853, 5.427, 2.747], [3.749, 3.859, 0.487], [2.607, 1.766, 4.272], [10.499, 9.711, 4.421], [1.372, 10.486, 6.931], [10.701, 2.791, 8.522], [5.461, 8.298, 1.306], [6.937, 0.433, 9.787], [3.769, 4.208, 8.302], [4.955, 6.63, 8.808], [0.06, 5.567, 10.622], [10.288, 9.91, 10.606], [3.235, 9.984, 8.758], [2.609, 8.252, 10.616], [1.917, 7.327, 5.456], [9.262, 5.395, 8.494], [0.807, 2.403, 2.464], [1.55, 6.463, 2.38], [5.715, 3.833, 4.526], [2.149, 1.07, 10.342], [7.543, 1.295, 7.375], [3.724, 9.797, 6.083], [8.065, 8.272, 10.055], [10.938, 2.056, 5.0], [7.379, 1.12, 3.983], [8.588, 1.777, 0.593]], "Si": [[7.118, 1.059, 0.429], [9.437, 9.026, 9.492], [9.292, 8.667, 3.882], [2.97, 10.647, 7.259], [5.519, 5.246, 3.48], [10.615, 6.1, 9.09], [6.778, 4.694, 5.618], [5.372, 9.898, 1.681], [7.525, 10.788, 8.168], [6.957, 10.657, 3.269], [5.223, 4.986, 8.572], [1.187, 2.595, 4.062], [5.447, 3.872, 0.517], [8.488, 5.869, 4.301]], "Sr": [[10.854, 8.38, 6.526], [4.601, 1.785, 9.435], [9.198, 0.554, 5.606], [2.705, 7.401, 8.175], [0.391, 7.902, 0.708], [8.277, 3.188, 9.061], [1.694, 3.77, 9.603], [2.029, 10.234, 4.309], [10.941, 4.609, 1.926], [5.533, 8.964, 9.689], [10.187, 0.132, 1.724], [3.394, 1.782, 1.866], [7.59, 7.015, 7.877], [7.657, 7.253, 1.362], [7.632, 3.136, 2.713], [3.8, 6.452, 1.08], [10.586, 4.128, 6.52], [5.604, 0.627, 5.843], [0.181, 0.58, 8.829], [5.619, 8.41, 5.093], [3.604, 3.47, 5.961]], "Ta": [[2.167, 6.03, 4.116], [2.625, 10.211, 10.863]]}}, "structure_relaxed_by_dft": {"cubic_cell_side_angstrom": 10.957, "positions_angstrom": {"N": [[4.356, 10.598, 0.499], [6.367, 9.759, 7.508], [10.502, 7.797, 9.042], [5.932, 2.224, 0.833], [9.107, 10.104, 8.182], [9.365, 7.176, 4.902], [8.395, 4.401, 5.326], [6.711, 6.092, 4.396], [4.03, 5.992, 3.802], [5.839, 4.926, 1.82], [6.055, 4.717, 7.083], [5.917, 4.219, 9.858], [5.24, 10.358, 3.328], [7.745, 9.321, 4.022], [7.031, 10.599, 1.469], [1.519, 4.324, 4.519]], "O": [[1.657, 10.186, 1.551], [3.63, 1.231, 7.263], [0.875, 5.661, 8.14], [9.654, 8.419, 2.326], [8.873, 5.392, 2.77], [3.71, 3.817, 0.479], [2.653, 1.819, 4.281], [10.457, 9.699, 4.479], [1.396, 10.55, 6.889], [10.677, 2.774, 8.462], [5.422, 8.288, 1.356], [6.983, 0.512, 9.787], [3.616, 4.544, 8.283], [5.137, 6.687, 8.743], [0.043, 5.544, 10.632], [10.242, 9.91, 10.635], [3.207, 9.97, 8.744], [2.64, 8.232, 10.627], [1.945, 7.323, 5.574], [9.208, 5.421, 8.531], [0.884, 2.497, 2.455], [1.555, 6.529, 2.438], [5.678, 3.818, 4.474], [2.176, 1.044, 10.311], [7.564, 1.29, 7.347], [3.735, 9.844, 6.038], [8.017, 8.296, 10.05], [0.037, 2.078, 4.966], [7.511, 1.053, 3.931], [8.608, 1.757, 0.692]], "Si": [[7.143, 1.057, 0.447], [9.404, 9.033, 9.507], [9.298, 8.616, 3.922], [2.994, 10.65, 7.248], [5.509, 5.239, 3.447], [10.573, 6.107, 9.111], [6.743, 4.67, 5.587], [5.384, 9.897, 1.679], [7.522, 10.792, 8.15], [7.0, 10.612, 3.248], [5.192, 5.026, 8.546], [1.241, 2.642, 4.053], [5.404, 3.843, 0.489], [8.501, 5.833, 4.322]], "Sr": [[10.89, 8.388, 6.58], [4.632, 1.638, 9.489], [9.259, 0.607, 5.641], [2.747, 7.227, 8.176], [0.398, 7.91, 0.694], [8.218, 3.204, 8.943], [1.654, 3.744, 9.613], [1.974, 10.31, 4.355], [0.005, 4.671, 1.932], [5.541, 8.947, 9.664], [10.11, 0.048, 1.75], [3.428, 1.779, 1.893], [7.624, 7.094, 7.788], [7.652, 7.308, 1.4], [7.642, 3.127, 2.709], [3.767, 6.472, 1.113], [10.599, 4.178, 6.507], [5.629, 0.569, 5.836], [0.187, 0.569, 8.836], [5.508, 8.344, 4.981], [3.652, 3.476, 6.041]], "Ta": [[2.18, 6.091, 4.164], [2.635, 10.184, 10.875]]}}, "run_times": ["a learned potential's quench at 7 K/ps in LAMMPS, 4 melts to a run, 4 runs (398 to 400 atoms): 4,390 to 4,455 s each on 4 vCPUs (AMD EPYC).", "a learned potential's quench of 6 small cells in LAMMPS (83 atoms): 165 s on 4 vCPUs (AMD EPYC).", "r²SCAN relaxation, 6 runs (76 to 83 atoms): 48 to 190 s each on 16 vCPUs (AMD EPYC, Intel Xeon).", "r²SCAN single point, 6 runs (76 to 83 atoms): 11 to 15 s each on 16 vCPUs (AMD EPYC).", "HSE06 single point, 6 runs (76 to 83 atoms): 23 to 30 s each on 16 vCPUs (AMD EPYC, Intel Xeon)."]}